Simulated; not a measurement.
{"film": "amorphous In–Sn–Zn oxide (In:Sn:Zn = 1:1:1)", "defect": "an oxygen vacancy", "series": "Oxygen vacancies in amorphous In–Sn–Zn oxide (In:Sn:Zn = 1:1:1), from site to site", "method": "Plane-wave PAW DFT in our DFT code, at the one k-point (¼, ¼, ¼) and at the film's own fixed lattice. r²SCAN found the structures, with the middle of a smooth cutoff at 330 eV in the searches and then at 540 eV. HSE06, DD-PBE0 and HISS are single points at those structures, at 510 eV. DD-PBE0 has 1/ε∞ = 0.256 of exact exchange, by the film's calculated ε∞, and HISS is a double range-separated hybrid. An even number of electrons was relaxed without spin, and then tested for a lower magnetic state in r²SCAN, but in the hybrids only at saddles with a narrow gap. \"HSE06, relaxed\" is no single point, but has each structure converged again in HSE06. At each charge DFT relaxed starting structures about the site, and for a full shell that stayed there a learned potential proposed more. The lowest form at the site was taken, which needn't be the lowest in the cell. Where hops were searched, it then settled, step by step, into any lower minimum that it reaches with its electrons kept, either over less than 0.2 eV or, if that minimum is no hop away, by a way no higher than its lowest hop. Values are for the settled form unless they say otherwise. A vacancy lies at that O site of the perfect film which is left over when all O are matched to those by the least movement, so it can move while trapped electrons stay on some of the same metals. An ionised one often settles at another site, and its main level then includes that move. Annealing, which wasn't done, would let an ionised one find lower sites and the glass close up further about it, and so raise its levels. Where no other start held two electrons, some moved metals or an O by 1 to 3 Å to make room for them, and how fast such a form arises is unknown. A hop moves an O or H by over 1.5 Å to another site, or changes what an H is bonded to. It keeps any trapped electrons at every minimum and saddle on its way, and in r²SCAN has a barrier back of at least 0.15 eV. Its barrier is r²SCAN's highest saddle over the start, with no zero-point energy or correction for images. Where it has several, those within 0.1 eV of that one were tested too, and some lower ones, as where its prefactor is large. Its rate adds the waiting time over any of them that lengthens the wait by a quarter or more in some method. An untested one may still be the slowest. A rate is along that one way, and counts no time in any minimum but the start. A hop's end may fall further. A single hop may be undone, so these aren't the activation energies of diffusion. Climbing-image nudged elastic bands (NEBs) ran towards the likeliest neighbouring minima. A saddle was sought at each hump, and any that converged was relaxed down both sides, until saddles, or NEBs with no hump, joined the two ends, or a few rounds had run. The lowest hops found are given, with each sort of end in turn. Rates are from harmonic transition-state theory with quantum modes and no thermal expansion, times Skodje and Truhlar's tunnelling factor for a parabolic barrier. A prefactor is one saddle's rate divided by exp(−barrier/kT), so it includes the zero-point energy, which the barrier leaves out. Every method's rate has r²SCAN's prefactor, in which any other mode within 15 cm⁻¹ of zero counts as 15. The modes are the whole cell's, at the lower cutoff. Structures and charges are r²SCAN's. A metal counts as bonded to O and to H within 2.65 and 2.45 Å for In, 2.6 and 2.35 Å for Sn and 2.5 and 2.25 Å for Zn. A bond to O is broken or made if it passes that by 0.15 Å on both sides. Coordinates are in Å from the O, the vacant site, the H or the middle of two H.", "film's_making": "The film is modelled by 6 cubic and periodic cells of 150 atoms, with no surface and no hydrogen of their own. They're fully oxidised (In at +3, Sn at +4, Zn at +2), so no cation dopes them, and they have no carriers. A learned potential cooled each from a melt, at 30 K/ps from 1,900 to 700 K, at no pressure. Its cations began mixed at random, and cells so small can't show whether they would separate. 1 more of this film's cells was dropped for beginning to crystallise. r²SCAN relaxed the cells to zero pressure, though a cube keeps a shear stress, mostly of 1 to 2 GPa, and aged them: it put a vacancy (neutral, and +2) or a proton at each O, or a hydride beside each metal atom, relaxed, undid that and relaxed again, and kept forms that were over 0.04 eV lower with no O–O or metal–metal bond. A wider search can still find lower ones. A sputtered or ALD film isn't made so, and its structure may differ.", "known_errors": "A random sample of defects was repeated, across some tens of amorphous oxides of In or Sn with various other cations. At the same structures, 55 r²SCAN barriers differed in VASP by 0.04 eV (root mean square; 5% of their mean). Against the RPA at the same structures, 227 barriers differed by 14% of their mean in r²SCAN, 8% in HSE06, 7% in DD-PBE0 and 18% in HISS (root mean squares). On average r²SCAN's were 7% lower, and HISS's 7% higher. The following tests are of the same methods in amorphous In–Ga–Zn oxides, and not in this film. At 34 sites r²SCAN's search was repeated with twice the effort and another seed. Of their 50 lowest barriers, 37 stayed within 0.05 eV. The rest moved by a median of 24%, and three several-fold, mostly as the defect began in another form. At the full cutoff and with opposite finite differences, 12 hops' r²SCAN prefactors moved by 0.08 of a decade (root mean square; 20%), but the harmonic approximation itself wasn't tested. Converged again in cells eight times as large, in r²SCAN at the lower cutoff, 61 barriers moved by 0.10 eV (root mean square; 12% of their mean), and most where the defect rearranges the film widely. Nine more had saddles whose filled level lay over r²SCAN's conduction edge or within 0.3 eV of it, and at least four of those ionised. Even with their electrons kept at the defect, the nine fell by 25% on average (17% in HSE06 at those structures), and two by over 75%. ", "lab_check": "Nothing that this method gives for defects in this film has been checked against measurements. Against six measured amorphous oxides with Sn or Mg, HSE06's gaps were on average 31% too narrow, and HISS's and DD-PBE0's 12 and 15% off (root mean squares). What follows is of the same method in oxides of In, Ga and Zn alone. We found no measured barrier or rate that is known to be this defect's, so these values are unchecked. Models of films' anneals and transistors' drift that were built on like calculations have missed their tests against measurements.", "cell": {"atoms": "In20 Sn20 Zn20 O90", "side_Å": 12.4, "film's_density_g/cm³": 6.49}, "site": "cell 2, site 104 (In2Sn), an O that was chosen at random, apart from its cell's others", "charges": [{"charge": "+2", "start": {"vacant_O_site_in_the_perfect_film,_which_isn't_the_chosen_one": {"its_metals_(and_how_many_O_each_has)": "In at 2.03 Å (5 O), Zn at 2.03 Å (5 O), Sn at 2.03 Å (6 O)", "Bader_charge_e": -1.26, "electron's_potential_energy_over_the_mean_at_O_eV": 0.7}}, "search": "21 relaxations at neighbouring places, 86 NEBs and 78 saddles", "hops": [{"hop": "the vacancy moves", "saddles_on_the_way": 2, "at_the_highest": "a rearrangement on the way", "film's_change": {"furthest_move": "O by 2.39 Å", "move_over_0.5_Å": "5 O, 2 Zn and 1 Sn", "bonds_broken": "1 Sn–O and 5 Zn–O", "bonds_made": "3 In–O, 2 Sn–O and 4 Zn–O"}, "saddle": {"its_unstable_mode_moves_most": "Sn", "moving_O's_metals": "Zn at 1.88 Å (3 O), Zn at 1.91 Å (4 O), Zn at 2.04 Å (5 O)", "atoms_within_3.5_Å_of_the_moving_O_xyz": "O 0.00 0.00 0.00; Zn 1.71 0.43 0.64; Zn 0.51 -1.69 -0.72; Zn -1.80 -0.65 0.69; O -1.26 0.62 2.31; O -0.12 -0.98 -2.56; O -1.22 -2.55 -0.17; O 1.67 -0.37 2.40; O -1.82 2.41 -0.15; O 1.07 2.20 -1.92; O -3.01 -0.37 -1.00; Zn -0.09 -0.86 3.09; Sn 0.07 0.96 -3.11; O 3.18 0.48 -0.62; O 2.22 -2.47 -0.41; Sn -1.31 2.56 1.85", "imaginary_wavenumber_cm⁻¹": 72}, "end": {"metals_about_the_emptied_site": "SnZn2"}, "end_over_the_start_eV": {"r²SCAN": 0.68, "HSE06": 0.74, "DD-PBE0": 0.74, "HISS": 0.83, "HSE06, relaxed": 0.72}, "barrier_eV": {"r²SCAN": 1.3, "HSE06": 1.36, "DD-PBE0": 1.36, "HISS": 1.45, "HSE06, relaxed": 1.37}, "barrier's_range_across_methods": {"eV": 0.15, "percent_of_their_mean": 11}, "repeats": [{"method": "Exact exchange with RPA correlation in our DFT code, on r²SCAN's orbitals, with a screening cutoff of 200 eV and at the same k-point and structures. The program warns of so coarse a mesh, but in one InGaZnO₄ cell a 2×2×2 one moved a level and two barriers by under 0.01 eV (about 1% of a barrier).", "barrier_eV": 1.34}], "zero-point_change_eV": -0.01, "other_saddles_that_slow_it": [{"over_r²SCAN's_highest_eV": {"r²SCAN": -0.05, "HSE06": -0.08, "DD-PBE0": -0.08, "HISS": -0.09}, "imaginary_wavenumber_cm⁻¹": 57, "zero-point_change_eV": 0.0, "prefactor_THz": {"100 °C": 1.0, "250 °C": 0.99, "400 °C": 0.98}}], "rates": {"100 °C": {"prefactor_THz": 4.5, "log10_of_the_rate_per_second": {"r²SCAN": -5.2, "HSE06": -5.8, "DD-PBE0": -5.9, "HISS": -7.0, "HSE06, relaxed": -5.9}, "range_in_decades": 1.8}, "250 °C": {"prefactor_THz": 4.5, "log10_of_the_rate_per_second": {"r²SCAN": -0.3, "HSE06": -0.7, "DD-PBE0": -0.7, "HISS": -1.5, "HSE06, relaxed": -0.7}, "range_in_decades": 1.2}, "400 °C": {"prefactor_THz": 4.5, "log10_of_the_rate_per_second": {"r²SCAN": 2.5, "HSE06": 2.2, "DD-PBE0": 2.1, "HISS": 1.5, "HSE06, relaxed": 2.1}, "range_in_decades": 0.9}}, "notes": ["Its rates count the other saddle given too, while the barrier and the prefactor beside them are those of r²SCAN's highest alone. A height over it is from single points at both saddles, as the search left them, with spin tested only at a narrow gap. Relaxed HSE06 takes HSE06's."]}, {"hop": "the vacancy moves", "saddles_on_the_way": 4, "at_the_highest": "a rearrangement on the way", "film's_change": {"furthest_move": "O by 3.21 Å", "move_over_0.5_Å": "5 O and 1 Zn", "bonds_broken": "1 In–O, 3 Sn–O and 2 Zn–O", "bonds_made": "3 In–O, 1 Sn–O and 3 Zn–O"}, "saddle": {"its_unstable_mode_moves_most": "O", "moving_O's_metals": "Zn at 1.97 Å (5 O), Sn at 1.97 Å (5 O), In at 2.02 Å (6 O)", "atoms_within_3.5_Å_of_the_moving_O_xyz": "O 0.00 0.00 0.00; Zn 1.74 -0.44 -0.80; Sn 0.45 1.83 0.58; In -1.81 -0.84 0.33; Zn 0.62 -0.91 2.28; O 1.99 1.65 -0.70; O 0.57 1.05 2.41; O 1.20 -2.47 -0.40; O 0.90 -0.88 -2.62; O -2.63 0.57 -1.20; O -0.79 -2.21 1.84; O -1.75 -2.14 -1.48; O -1.11 2.98 0.19; O -2.70 0.59 1.93; Sn 0.08 -2.78 -1.97; In -0.03 0.87 -3.31", "imaginary_wavenumber_cm⁻¹": 70}, "end": {"metals_about_the_emptied_site": "Sn2Zn"}, "end_over_the_start_eV": {"r²SCAN": 1.39, "HSE06": 1.42, "DD-PBE0": 1.41, "HISS": 1.44, "HSE06, relaxed": 1.39}, "barrier_eV": {"r²SCAN": 1.56, "HSE06": 1.5, "DD-PBE0": 1.49, "HISS": 1.44, "HSE06, relaxed": 1.53}, "barrier's_range_across_methods": {"eV": 0.12, "percent_of_their_mean": 8}, "zero-point_change_eV": 0.04, "rates": {"100 °C": {"prefactor_THz": 0.21, "log10_of_the_rate_per_second": {"r²SCAN": -9.7, "HSE06": -9.0, "DD-PBE0": -8.9, "HISS": -8.1, "HSE06, relaxed": -9.3}, "range_in_decades": 1.6}, "250 °C": {"prefactor_THz": 0.27, "log10_of_the_rate_per_second": {"r²SCAN": -3.6, "HSE06": -3.0, "DD-PBE0": -3.0, "HISS": -2.4, "HSE06, relaxed": -3.3}, "range_in_decades": 1.2}, "400 °C": {"prefactor_THz": 0.3, "log10_of_the_rate_per_second": {"r²SCAN": -0.2, "HSE06": 0.2, "DD-PBE0": 0.3, "HISS": 0.7, "HSE06, relaxed": 0.0}, "range_in_decades": 0.9}}, "notes": ["In HISS there is little or no barrier back, so the end wouldn't last."]}, {"hop": "the vacancy moves", "saddles_on_the_way": 4, "at_the_highest": "a rearrangement on the way", "film's_change": {"furthest_move": "O by 3.61 Å", "move_over_0.5_Å": "6 O and 1 In", "bonds_broken": "2 In–O and 2 Sn–O", "bonds_made": "5 In–O, 1 Sn–O and 2 Zn–O"}, "saddle": {"its_unstable_mode_moves_most": "O", "moving_O's_metals": "Zn at 1.98 Å (5 O), Sn at 2.00 Å (5 O), In at 2.01 Å (5 O), Zn at 2.35 Å (5 O)", "atoms_within_3.5_Å_of_the_moving_O_xyz": "O 0.00 0.00 0.00; Zn 1.64 -0.46 -1.00; Sn 0.51 1.90 0.35; In -1.86 -0.61 0.46; Zn 0.62 -0.79 2.12; O 1.52 1.56 -1.36; O 0.68 1.21 2.22; O -0.79 -2.10 1.60; O 1.17 -2.43 -0.69; O -2.57 0.64 -1.26; O 0.87 -0.86 -2.86; O -1.07 3.06 0.11; O -2.72 0.74 1.89; In 0.11 1.09 -3.27", "imaginary_wavenumber_cm⁻¹": 39}, "end": {"metals_about_the_emptied_site": "In2Sn"}, "end_over_the_start_eV": {"r²SCAN": 1.35, "HSE06": 1.26, "DD-PBE0": 1.27, "HISS": 1.34, "HSE06, relaxed": 1.25}, "barrier_eV": {"r²SCAN": 1.63, "HSE06": 1.62, "DD-PBE0": 1.62, "HISS": 1.7}, "barrier's_range_across_methods": {"eV": 0.08, "percent_of_their_mean": 5}, "zero-point_change_eV": 0.01, "other_saddles_that_slow_it": [{"over_r²SCAN's_highest_eV": {"r²SCAN": -0.05, "HSE06": 0.0, "DD-PBE0": 0.0, "HISS": 0.09}, "imaginary_wavenumber_cm⁻¹": 37, "zero-point_change_eV": -0.01, "prefactor_THz": {"100 °C": 0.67, "250 °C": 0.66, "400 °C": 0.66}}], "rates": {"100 °C": {"prefactor_THz": 2.2, "log10_of_the_rate_per_second": {"r²SCAN": -9.8, "HSE06": -10.1, "DD-PBE0": -10.3, "HISS": -12.4}, "range_in_decades": 2.6}, "250 °C": {"prefactor_THz": 2.4, "log10_of_the_rate_per_second": {"r²SCAN": -3.6, "HSE06": -3.9, "DD-PBE0": -4.0, "HISS": -5.5}, "range_in_decades": 1.9}, "400 °C": {"prefactor_THz": 2.5, "log10_of_the_rate_per_second": {"r²SCAN": -0.2, "HSE06": -0.4, "DD-PBE0": -0.5, "HISS": -1.7}, "range_in_decades": 1.5}}, "notes": ["At the saddle, relaxing in HSE06 led to another structure, with a move of 0.7 Å, so that has no value.", "Its rates count the other saddle given too, while the barrier and the prefactor beside them are those of r²SCAN's highest alone. A height over it is from single points at both saddles, as the search left them, with spin tested only at a narrow gap."]}]}, {"charge": "0", "start": {"vacant_O_site_in_the_perfect_film": {"its_metals_(and_how_many_O_each_has)": "In at 2.05 Å (5 O), Sn at 2.08 Å (6 O), In at 2.14 Å (6 O)", "Bader_charge_e": -1.3, "electron's_potential_energy_over_the_mean_at_O_eV": 0.31}, "trapped_electrons": {"of_the_highest_filled_level": "In with 3 O has 28% (and gains 0.85 e), In with 5 O has 7% (and gains 0.20 e)", "closest_of_those_metals": "In–In at 2.98 Å, against 3.56 in the perfect film"}}, "search": "13 relaxations at neighbouring places, 12 NEBs and 16 saddles", "ionising": "It can give electrons to the conduction band. In r²SCAN the lowest such way found has its top 0.71 eV over the start. That is only an upper bound, and has no rate, since the band lies well over its true edge at this k-point. That way is lower than any hop that was found at this charge, so in r²SCAN it would probably ionise first.", "hops": [{"hop": "the vacancy moves", "saddles_on_the_way": 1, "film's_change": {"furthest_move": "O by 1.97 Å", "move_over_0.5_Å": "1 O", "bonds_broken": "1 In–O and 1 Sn–O", "bonds_made": "2 In–O"}, "saddle": {"its_unstable_mode_moves_most": "O", "moving_O's_metals": "Sn at 2.11 Å (5 O), In at 2.26 Å (6 O), In at 2.27 Å (6 O)", "atoms_within_3.5_Å_of_the_moving_O_xyz": "O 0.00 0.00 0.00; Sn 1.27 0.77 -1.49; In -2.24 -0.01 0.30; In 0.67 -0.79 2.02; O -1.44 -0.34 2.27; O 2.51 1.08 0.02; In -0.50 2.63 0.66; Sn -0.08 -2.50 -1.18; O -0.29 0.77 -2.71; O -2.04 -1.37 -1.54; O 1.10 0.99 2.93; O -0.35 -2.73 1.78; O -2.82 1.29 -1.28", "imaginary_wavenumber_cm⁻¹": 311}, "end": {"trapped_electrons": {"of_the_highest_filled_level": "Sn with 4 O has 28% (and gains 0.99 e), Sn with 5 O has 4% (and gains 0.18 e)", "closest_of_those_metals": "Sn–Sn at 3.30 Å, against 3.65 in the perfect film"}, "metals_about_the_emptied_site": "InSn2"}, "end_over_the_start_eV": {"r²SCAN": 0.28, "HSE06": 0.23, "DD-PBE0": 0.22, "HISS": 0.08, "HSE06, relaxed": 0.22}, "barrier_eV": {"r²SCAN": 1.26, "HSE06": 1.49, "DD-PBE0": 1.54, "HISS": 1.79, "HSE06, relaxed": 1.49}, "barrier's_range_across_methods": {"eV": 0.53, "percent_of_their_mean": 35}, "repeats": [{"method": "Exact exchange with RPA correlation in our DFT code, on r²SCAN's orbitals, with a screening cutoff of 200 eV and at the same k-point and structures. The program warns of so coarse a mesh, but in one InGaZnO₄ cell a 2×2×2 one moved a level and two barriers by under 0.01 eV (about 1% of a barrier).", "barrier_eV": 1.45}], "zero-point_change_eV": -0.03, "rates": {"100 °C": {"prefactor_THz": 35.0, "log10_of_the_rate_per_second": {"HSE06": -6.5, "DD-PBE0": -7.3, "HISS": -10.7, "HSE06, relaxed": -6.5}, "range_in_decades": 4.1}, "250 °C": {"prefactor_THz": 32.0, "log10_of_the_rate_per_second": {"HSE06": -0.8, "DD-PBE0": -1.3, "HISS": -3.8, "HSE06, relaxed": -0.8}, "range_in_decades": 3.0}, "400 °C": {"prefactor_THz": 30.0, "log10_of_the_rate_per_second": {"HSE06": 2.4, "DD-PBE0": 1.9, "HISS": 0.1, "HSE06, relaxed": 2.3}, "range_in_decades": 2.3}}, "notes": ["At the saddle, in r²SCAN, the highest filled level lies over the conduction edge or within 0.3 eV of it, so in a larger cell the band may take its electrons.", "At the saddle, in HISS, two electrons are unpaired, though the structure was found without spin.", "At the saddle, the program warns of gap_may_close in HSE06."]}], "notes": ["The search went on past any minimum in which its electrons stayed on the same two metals, or in the same lone pair of a Sn, Sb or Ge, and counted that as its own site."]}], "note_on_the_runs": "A run of rough relaxations has up to four, with the time of all and the steps of the longest.", "run_times": ["rough r²SCAN relaxations of a search, in our DFT code, 11 runs (149 atoms): 64 to 996 s each on 4 vCPUs (AMD EPYC, Intel Xeon).", "rough r²SCAN bands, with their saddles and descents, in our DFT code, 98 runs (149 atoms): 149 to 5,183 s each on 4 vCPUs (AMD EPYC, Intel Xeon).", "r²SCAN saddle search and single point, in our DFT code, 5 runs (149 atoms): 194 to 569 s each on 8 vCPUs (AMD EPYC, Intel Xeon).", "single points in HSE06, DD-PBE0, HISS, with the search for lower states, in our DFT code, 4 runs (149 atoms): 39 to 166 s each on one H100.", "HSE06 saddle search and single point, in our DFT code, 3 runs (149 atoms): 485 to 2,479 s each on 16 vCPUs (AMD EPYC, Intel Xeon).", "r²SCAN relaxation and single point, in our DFT code, 4 runs (149 atoms): 158 to 346 s each on 8 vCPUs (AMD EPYC, Intel Xeon).", "single points in HSE06, DD-PBE0, HISS, with the search for lower states, in our DFT code, 4 runs (149 atoms): 819 to 1,223 s each on 16 vCPUs (AMD EPYC, Intel Xeon).", "HSE06 relaxation and single point, in our DFT code, 3 runs (149 atoms): 23 to 32 s each on one H100.", "the whole cell's rough r²SCAN force constants, by finite differences, in our DFT code, 8 runs (149 atoms): 128 to 197 s each on one H100.", "single point with r²SCAN, then the RPA, in our DFT code, 4 runs (149 atoms): 71 to 80 s each on one H100.", "HSE06 saddle search and single point, in our DFT code (149 atoms): 34 s on one H100.", "HSE06 relaxation and single point, in our DFT code (149 atoms): 398 s on 16 vCPUs (AMD EPYC).", "single points in r²SCAN, HSE06, DD-PBE0, HISS, with the search for lower states, in our DFT code, 4 runs (149 atoms): 38 to 55 s each on one H100."]}